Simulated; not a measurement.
{"formula": "La3Mn2C6", "space_group": "P6_3/m", "property": "magnetic ground state among collinear orders", "method": {"name": "r²SCAN", "program": "dft", "known_error": "On metals of V to Ni other than oxides and halides in our tests, it told rightly whether a magnet has a net moment or is an antiferromagnet in 82 of 96, made strong magnets' net moments 14% too large on average, and gave moments to 13 of 22 that have no magnetic order. Its competing phases and elements may have used any of our builds. Put on one zero, their energies agreed within 0.13 meV per atom in nine of ten, but about one magnetic run in fifty ended in another state."}, "notes": ["The moments are spins alone, and a site's is that within a sphere whose radius is about 0.4 of its atom's shortest bond.", "A label such as Mn1 counts that element's sites, in the structure's order.", "Plain r²SCAN's moments in the antiferromagnetic metals that we tested were about right where the measured ones are large, but 1 to 2 μB too high where those are about 2 μB or less. Plain r²SCAN also gives moments, small or large, to many metals that have no magnetic order."], "caution": "Some of these results are doubtful; see the notes after them.", "structure": {"cell": {"a": 8.446, "c": 5.372}, "sites": [["La", "6h", 0.3912, 0.0735, 0.25], ["Mn", "2b", 0, 0, 0], ["Mn", "2c", "1/3", "2/3", 0.25], ["C", "6h", 0.0377, 0.7886, 0.25], ["C", "6h", 0.1523, 0.7208, 0.25]], "relaxed_in": "r²SCAN", "starting_structure": "a guess, made by putting other elements into another crystal's structure, and relaxing or resizing it with learned potentials"}, "values": {"magnetic_order": "antiferromagnetic", "kind_of_order_is_decided_in_this_method": true, "net_moment_μB_per_formula_unit": 0.0, "site_moments_μB": {"Mn1": [3.83, -3.83]}, "list_of_orders": [{"order": "the ground state's order (spins opposed in all of the Mn1–Mn1 pairs at 2.69 Å and 2/3 at 8.44 Å)", "energy_meV_per_magnetic_atom": -23}, {"order": "spins opposed in all of the Mn1–Mn1 pairs at 2.69 Å and none at 8.44 Å", "energy_meV_per_magnetic_atom": -9.0}, {"order": "spins opposed in half of the Mn1–Mn1 pairs at 2.69 Å and none at 8.44 Å", "energy_meV_per_magnetic_atom": -4.3}, {"order": "parallel spins", "energy_meV_per_magnetic_atom": 0}]}, "ground_state": {"method": "r²SCAN", "program": "dft", "energy_above_hull_meV_per_atom": 27}, "notes_on_the_results": {"notes": ["By their coarse meshes of k-points, the list's energies can be several meV off.", "Spins are opposed in all of the Mn1–Mn1 pairs at 2.69 Å. The spins form alternating (102) layers, 2.5 Å apart.", "This is the lowest state found from 15 collinear starts. The list's distances and energies, per magnetic atom, are from rougher runs with fewer k-points, on the structure relaxed from parallel spins. With the two compared states relaxed and with the full k-points, this state lies 56 meV per magnetic atom below parallel spins. The list leaves out further states, from +65 up. The atoms that count as magnetic here are half of the Mn.", "In its magnetic order, a distortion strains the crystal by up to 0.5% and shifts atoms by up to 0.06 Å, which is averaged out in the structure that is given."]}}